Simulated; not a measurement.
{"material": "P2₁2₁2₁ KAs(001) on I4/mmm Ba₃In₂O₆(001)", "family": "junctions of semiconductors and insulators", "design": {"substrate": "Ba3In2O6", "film": "KAs", "fit": 1}, "method": "One abrupt interface between two stoichiometric slabs in vacuum, at 0 K, with the film strained to the substrate. Indices are on the axes of each space group's standard setting. Each crystal was relaxed beforehand in r²SCAN+rVV10 in VASP. The learned potential PET-MAD ranked its faces and endings, and with D3 chose the arrangement, and but for magnetic metals and some other magnets set the film's thinning and inner displacements and each slab's far face, which DFT holds as they are. r²SCAN+rVV10 in our DFT code (PAW, 480 eV, dipole correction) relaxed up to 6 Å on each side of the interface, and the same atoms of each slab alone, for up to three pairs of endings. The values are those of the pair with the highest work of separation less the cost of its two cuts, which is the potential's less what the bare slabs gain in DFT. Band edges are those of the unstrained bulk crystals in HSE06, plus any spin–orbit shift from r²SCAN in VASP, lined up by the atoms' potentials in each slab's middle, and followed to the interface along any field there.", "check_against_measurements": {"summary": "The valence offsets were compared with published measurements on 103 pairs, whatever face was measured, and the conduction offsets on 40, many of them derived from measured gaps. They were 0.91 and 0.93 eV off (root mean square). Half of the valence offsets were within 0.38 eV, but 19 missed by over 1 eV, and the worst by 3.9 eV. Sorted afterwards, those with a face that is said to be made neutral by a partly filled plane, or with a warning of a field, did no better than predicting no change, and those with a gap of over 6 eV were about 1.2 eV off. The work and the dipole are unchecked. About a fifth of the library was added after this comparison: most of its magnets, ordered alloys and semimetals, every crystal of over 24 atoms, and those with Pr, Nd or a noble gas.", "properties": {"valence offset": {"bar": "missed, with a mean error in a change of 0.92 eV, against a bar of 0.35 and 1.76 for predicting no change", "least_change_taken_as_resolved": "0.95 eV"}, "conduction offset": {"bar": "missed, with a mean error in a change of 0.70 eV, against a bar of 0.35 and 1.42 for predicting no change", "least_change_taken_as_resolved": "0.95 eV"}}}, "known_limit": "Our DFT code often warns that a k-mesh, which is shifted off Γ, lacks the crystal's symmetry. For 107 bulk crystals with that warning, the HSE06 gaps were within 0.1 eV of VASP's. Its effect on the slabs is untested.", "warnings": ["Nothing tests how far the two crystals would react in time, or whether this interface could be grown. Other faces, endings or oxygen contents can give very different values."], "caution": "Some of these results are doubtful; see the notes after them.", "substrate": {"formula": "Ba3In2O6", "space_group": "I4/mmm", "lattice_lengths_A": [4.193, 4.193, 21.545], "face": "(001)", "cells_in_the_ending": 1, "outer_planes_before_relaxing": "O, Ba at 0.3 Å, In at 2.1 Å, O₂ at 2.5 Å", "on_the_relaxed_bare_face": "each element's outermost atom lies at a depth of 0.0 Å for O, 0.3 Å for Ba and 2.1 Å for In", "hse06_gap_eV": 2.12, "r2scan_rvv10_gap_without_spin_orbit_coupling_eV": 1.33, "spin_orbit_coupling_included": true, "bare_ionisation_energy_eV": 5.05, "bare_electron_affinity_eV": 2.94}, "film": {"formula": "KAs", "space_group": "P2_12_12_1", "lattice_lengths_A": [6.401, 6.633, 11.551], "face": "(001)", "cells_in_the_ending": 1, "outer_planes_before_relaxing": "K, As at 1.2 Å, K at 1.5 Å, As at 2.1 Å", "on_the_relaxed_bare_face": "each element's outermost atom lies at a depth of 0.0 Å for K and 1.0 Å for As", "note": "The lattice lengths are the unstrained crystal's, and the bare levels the strained film's.", "hse06_gap_eV": 1.35, "r2scan_rvv10_gap_without_spin_orbit_coupling_eV": 1.0, "spin_orbit_coupling_included": true, "bare_ionisation_energy_eV": 2.26, "bare_electron_affinity_eV": 0.92}, "fit": "2 cells of KAs(001) on 5 of Ba₃In₂O₆(001), with [1-10] along [2-10], in 87.9 Å² and 229 atoms; the film is strained by +3.6% and −0.1% in the plane and −1.3% along its normal", "values": {"valence_offset_eV": 2.13, "conduction_offset_eV": 1.36, "work_of_separation_J_per_m2": 0.42, "shortest_distance_across_A": 2.47, "interface_dipole_eV": -0.66, "alignment": "a broken gap (type III), with the lower conduction edge in Ba₃In₂O₆ and the higher valence edge in KAs"}, "standard_errors": {"valence_offset_eV": 0.2, "conduction_offset_eV": 0.2, "interface_dipole_eV": 0.2}, "definitions": {"valence_offset_eV": "The film's valence edge less the substrate's.", "conduction_offset_eV": "The film's conduction edge less the substrate's.", "work_of_separation_J_per_m2": "The energy to part the interface into two relaxed slabs, with the film still strained.", "shortest_distance_across_A": "The shortest distance between an atom of the substrate and one of the film.", "interface_dipole_eV": "How far joining raises the film's levels against the substrate's, from where a common vacuum level puts them.", "standard_errors": "Rough allowances for tied endings, a field in a slab, charge in r²SCAN's bands or a semimetal's gap on the k-mesh. They aren't statistical, and leave out the method's own error."}, "search": ["the learned potential PET-MAD, with D3's dispersion, relaxed 32 placings, and has a work of separation of 0.53 J/m² for this one", "Ba₃In₂O₆ ends, before relaxing and in one cell of its face, in O, Ba at 0.3 Å, In at 2.1 Å, O₂ at 2.5 Å", "KAs ends, before relaxing and in one cell of its face, in K, As at 1.2 Å, K at 1.5 Å, As at 2.1 Å", "KAs is chiral, and the search may have laid it in either hand"], "other_endings": [], "bonding": "shortest distance across 2.47 Å (K–O, the film's atom first); contacts within 1.17 times their covalent radii and 0.7 Å of both atoms' shortest: K–O 4.6 per nm² at 2.47–2.86 Å, As–Ba 2.3 per nm² at 3.54–3.75 Å", "structure": {"cell_A": [[4.193, 8.385, 0.0], [-8.385, 4.193, 0.0], [0.0, 0.0, 67.2]], "symbols": "O Ba In O O Ba O O In Ba O O Ba In O O Ba O O In Ba O O Ba In O O Ba O O In Ba O O Ba In O O Ba O O In Ba O O Ba In O O Ba O O In Ba O O Ba In O O Ba O O In Ba O O Ba In O O Ba O O In Ba O O Ba In O O Ba O O In Ba O O Ba In O O Ba O O In Ba O O Ba In O O Ba O O In Ba O O Ba In O O Ba O O In Ba O O Ba In O O Ba O O In Ba O O Ba In O O Ba O O In Ba O O Ba In O O Ba O O In Ba O O Ba In O O Ba O O In Ba O K As K As As K As K K As K As As K As K K As K As As K As K K As K As As K As K K As K As As K As K K As K As As K As K K As K As As K As K K As K As As K As K", "substrate_atoms": 165, "positions_from_the_learned_potential_A": [[-2.1, 6.29, 6.65], [-4.19, 4.19, 6.97], [-2.1, 6.29, 8.71], [-2.1, 4.19, 9.11], [-4.19, 6.29, 9.11], [-4.19, 4.19, 10.92], [-2.1, 4.19, 12.73], [-4.19, 6.29, 12.73], [-2.1, 6.29, 13.13], [-4.19, 4.19, 14.87], [-2.1, 6.29, 15.21], [-4.19, 4.19, 17.42], [-2.1, 6.29, 17.76], [-0.0, 8.39, 19.5], [-4.19, 6.29, 19.9], [-2.1, 4.19, 19.9], [-2.1, 6.29, 21.7], [-4.19, 6.29, 23.51], [-2.1, 4.19, 23.51], [-4.19, 4.19, 23.9], [-2.1, 6.29, 25.65], [-0.0, 8.39, 25.98], [-2.1, 6.29, 28.19], [-4.19, 4.19, 28.53], [-2.1, 6.29, 30.27], [-2.1, 4.19, 30.67], [-4.19, 6.29, 30.67], [-4.18, 4.21, 32.43], [-2.1, 4.22, 34.39], [-4.18, 6.28, 34.45], [-2.08, 6.29, 34.81], [0.03, 8.48, 36.42], [-2.0, 6.43, 36.9], [-2.1, 10.49, 6.65], [-4.19, 8.38, 6.97], [-2.1, 10.48, 8.71], [-2.1, 8.39, 9.11], [-4.19, 10.48, 9.11], [-4.19, 8.38, 10.92], [-2.1, 8.39, 12.73], [-4.19, 10.48, 12.73], [-2.1, 10.48, 13.13], [-4.19, 8.39, 14.87], [-2.1, 10.48, 15.21], [-4.19, 8.39, 17.42], [-2.1, 10.48, 17.76], [-4.19, 4.19, 19.5], [-4.19, 10.48, 19.9], [-2.1, 8.39, 19.9], [-2.1, 10.48, 21.7], [-4.19, 10.48, 23.51], [-2.1, 8.39, 23.51], [-4.19, 8.39, 23.9], [-2.1, 10.48, 25.65], [-4.19, 4.19, 25.98], [-2.1, 10.48, 28.19], [-4.19, 8.39, 28.53], [-2.1, 10.48, 30.27], [-2.1, 8.39, 30.67], [-4.19, 10.48, 30.67], [-4.19, 8.37, 32.44], [-2.1, 8.37, 34.34], [-4.22, 10.48, 34.18], [-2.13, 10.48, 34.57], [-4.34, 4.12, 36.29], [-2.27, 10.6, 36.63], [-6.29, 6.29, 6.65], [-4.19, 12.58, 6.97], [-6.29, 6.29, 8.71], [-6.29, 4.19, 9.11], [-0.0, 2.1, 9.11], [4.19, 8.38, 10.92], [-6.29, 4.19, 12.73], [-0.0, 2.1, 12.73], [-6.29, 6.29, 13.13], [0.0, 0.0, 14.87], [-6.29, 6.29, 15.21], [-8.39, 4.19, 17.42], [-6.29, 6.29, 17.76], [-4.19, 8.39, 19.5], [-0.0, 2.1, 19.9], [-6.29, 4.19, 19.9], [-6.29, 6.29, 21.7], [-0.0, 2.1, 23.51], [-6.29, 4.19, 23.51], [-8.39, 4.19, 23.9], [-6.29, 6.29, 25.65], [-4.19, 8.39, 25.98], [-6.29, 6.29, 28.19], [0.0, 0.0, 28.53], [-6.29, 6.29, 30.27], [-6.29, 4.19, 30.67], [-0.0, 2.1, 30.67], [-0.01, 0.01, 32.39], [-6.28, 4.2, 34.19], [0.0, 2.11, 34.27], [-6.29, 6.28, 34.69], [-4.1, 8.45, 36.41], [-6.41, 6.0, 36.75], [2.09, 6.29, 6.65], [0.0, 4.19, 6.97], [2.1, 6.29, 8.71], [2.1, 4.19, 9.11], [-0.0, 6.29, 9.11], [-0.0, 4.19, 10.92], [2.1, 4.19, 12.73], [-0.0, 6.29, 12.73], [2.1, 6.29, 13.13], [-0.0, 4.19, 14.87], [2.1, 6.29, 15.21], [0.0, 4.19, 17.42], [2.1, 6.29, 17.76], [4.19, 8.39, 19.5], [-0.0, 6.29, 19.9], [2.1, 4.19, 19.9], [2.1, 6.29, 21.7], [-0.0, 6.29, 23.51], [2.1, 4.19, 23.51], [0.0, 4.19, 23.9], [2.1, 6.29, 25.65], [4.19, 8.39, 25.98], [2.1, 6.29, 28.19], [-0.0, 4.19, 28.53], [2.1, 6.29, 30.27], [2.1, 4.19, 30.67], [-0.0, 6.29, 30.67], [-0.01, 4.2, 32.45], [-6.29, 8.37, 34.44], [0.01, 6.28, 34.38], [2.1, 6.3, 34.67], [-4.2, 12.55, 36.15], [2.22, 6.33, 36.75], [-2.1, 2.1, 6.65], [0.0, 8.38, 6.97], [-2.1, 2.1, 8.71], [2.1, 8.39, 9.11], [-0.0, 10.48, 9.11], [-0.0, 8.38, 10.92], [2.1, 8.39, 12.73], [0.0, 10.48, 12.73], [-2.1, 2.1, 13.13], [-0.0, 8.39, 14.87], [-2.1, 2.1, 15.21], [0.0, 8.39, 17.42], [-2.1, 2.1, 17.76], [-0.0, 4.19, 19.5], [0.0, 10.48, 19.9], [2.1, 8.39, 19.9], [-2.1, 2.1, 21.7], [0.0, 10.48, 23.51], [2.1, 8.39, 23.51], [0.0, 8.39, 23.9], [-2.1, 2.1, 25.65], [-0.0, 4.19, 25.98], [-2.1, 2.1, 28.19], [-0.0, 8.39, 28.53], [-2.1, 2.1, 30.27], [2.1, 8.39, 30.67], [0.0, 10.48, 30.67], [-0.0, 8.38, 32.45], [2.08, 8.4, 34.28], [-4.2, 2.11, 34.33], [-2.09, 2.12, 34.66], [0.11, 4.21, 36.39], [-2.11, 2.03, 36.72], [0.83, 7.98, 60.55], [-0.2, 0.32, 59.49], [-2.07, 10.69, 59.05], [2.95, 6.57, 58.63], [-0.94, 7.84, 57.81], [-2.32, 1.61, 57.3], [1.12, 6.75, 56.92], [-4.11, 11.82, 55.77], [-0.86, 9.42, 54.96], [-1.97, 2.27, 53.8], [1.75, 6.48, 53.45], [-0.98, 4.37, 52.87], [0.82, 9.38, 52.15], [0.1, 0.94, 51.56], [-1.2, 10.48, 51.21], [-2.32, 3.29, 50.06], [0.78, 7.81, 49.26], [-0.2, 0.3, 48.1], [-1.83, 10.76, 47.74], [2.99, 6.6, 47.16], [-0.91, 7.86, 46.44], [-2.28, 1.63, 45.87], [1.11, 6.77, 45.5], [-4.06, 11.85, 44.36], [-0.89, 9.38, 43.52], [-1.9, 1.96, 42.52], [1.6, 6.22, 42.33], [-0.94, 4.12, 41.71], [0.91, 9.02, 40.89], [-6.72, 5.12, 39.16], [-0.96, 10.19, 39.8], [-2.06, 2.78, 39.06], [-5.46, 5.89, 60.55], [-2.29, 6.61, 59.49], [0.03, 4.4, 59.05], [-3.34, 4.47, 58.63], [-7.23, 5.74, 57.81], [-4.41, 7.9, 57.3], [-5.16, 4.65, 56.92], [-2.01, 5.53, 55.77], [1.23, 3.13, 54.96], [-4.06, 8.56, 53.8], [-4.54, 4.39, 53.45], [-3.08, 10.65, 52.87], [-5.47, 7.29, 52.15], [-2.0, 7.23, 51.56], [0.89, 4.19, 51.21], [-4.41, 9.58, 50.06], [-5.51, 5.72, 49.26], [-2.3, 6.59, 48.1], [0.27, 4.47, 47.74], [-3.3, 4.5, 47.16], [-7.2, 5.76, 46.44], [-4.38, 7.92, 45.87], [-5.18, 4.67, 45.5], [-1.97, 5.56, 44.36], [-6.96, 6.78, 43.23], [-3.93, 8.69, 42.26], [-4.31, 4.26, 41.91], [-2.87, 10.75, 41.32], [-5.21, 7.51, 40.53], [-1.88, 6.94, 39.6], [0.79, 4.07, 39.98], [2.81, 6.5, 39.22]], "relaxed_positions_A": [[-2.1, 6.29, 6.65], [-4.19, 4.19, 6.97], [-2.1, 6.29, 8.71], [-2.1, 4.19, 9.11], [-4.19, 6.29, 9.11], [-4.19, 4.19, 10.92], [-2.1, 4.19, 12.73], [-4.19, 6.29, 12.73], [-2.1, 6.29, 13.13], [-4.19, 4.19, 14.87], [-2.1, 6.29, 15.21], [-4.19, 4.19, 17.42], [-2.1, 6.29, 17.76], [0.0, 8.39, 19.5], [-4.19, 6.29, 19.9], [-2.1, 4.19, 19.9], [-2.1, 6.29, 21.7], [-4.19, 6.29, 23.51], [-2.1, 4.19, 23.51], [-4.19, 4.19, 23.9], [-2.1, 6.29, 25.65], [0.0, 8.39, 25.98], [-2.1, 6.29, 28.19], [-4.19, 4.19, 28.53], [-2.1, 6.29, 30.27], [-2.1, 4.19, 30.67], [-4.19, 6.29, 30.67], [-4.18, 4.21, 32.46], [-2.1, 4.22, 34.33], [-4.18, 6.28, 34.43], [-2.08, 6.29, 34.8], [0.0, 8.49, 36.5], [-1.96, 6.44, 36.87], [-2.1, 10.49, 6.65], [-4.19, 8.38, 6.97], [-2.1, 10.48, 8.71], [-2.1, 8.39, 9.11], [-4.19, 10.48, 9.11], [-4.19, 8.38, 10.92], [-2.1, 8.39, 12.73], [-4.19, 10.48, 12.73], [-2.1, 10.48, 13.13], [-4.19, 8.39, 14.87], [-2.1, 10.48, 15.21], [-4.19, 8.39, 17.42], [-2.1, 10.48, 17.76], [-4.19, 4.19, 19.5], [-4.19, 10.48, 19.9], [-2.1, 8.39, 19.9], [-2.1, 10.48, 21.7], [-4.19, 10.48, 23.51], [-2.1, 8.39, 23.51], [-4.19, 8.39, 23.9], [-2.1, 10.48, 25.65], [-4.19, 4.19, 25.98], [-2.1, 10.48, 28.19], [-4.19, 8.39, 28.53], [-2.1, 10.48, 30.27], [-2.1, 8.39, 30.67], [-4.19, 10.48, 30.67], [-4.2, 8.36, 32.47], [-2.11, 8.36, 34.28], [-4.23, 10.48, 34.14], [-2.14, 10.47, 34.54], [-4.36, 4.1, 36.34], [-2.29, 10.57, 36.59], [-6.29, 6.29, 6.65], [-4.19, 12.58, 6.97], [-6.29, 6.29, 8.71], [-6.29, 4.19, 9.11], [-0.0, 2.1, 9.11], [4.19, 8.38, 10.92], [-6.29, 4.19, 12.73], [0.0, 2.1, 12.73], [-6.29, 6.29, 13.13], [0.0, 0.0, 14.87], [-6.29, 6.29, 15.21], [-8.39, 4.19, 17.42], [-6.29, 6.29, 17.76], [-4.19, 8.39, 19.5], [0.0, 2.1, 19.9], [-6.29, 4.19, 19.9], [-6.29, 6.29, 21.7], [0.0, 2.1, 23.51], [-6.29, 4.19, 23.51], [-8.39, 4.19, 23.9], [-6.29, 6.29, 25.65], [-4.19, 8.39, 25.98], [-6.29, 6.29, 28.19], [0.0, 0.0, 28.53], [-6.29, 6.29, 30.27], [-6.29, 4.19, 30.67], [0.0, 2.1, 30.67], [-0.01, 0.01, 32.41], [-6.29, 4.19, 34.16], [0.0, 2.11, 34.25], [-6.29, 6.27, 34.69], [-4.11, 8.45, 36.48], [-6.41, 5.95, 36.73], [2.09, 6.29, 6.65], [0.0, 4.19, 6.97], [2.1, 6.29, 8.71], [2.1, 4.19, 9.11], [-0.0, 6.29, 9.11], [-0.0, 4.19, 10.92], [2.1, 4.19, 12.73], [0.0, 6.29, 12.73], [2.1, 6.29, 13.13], [0.0, 4.19, 14.87], [2.1, 6.29, 15.21], [0.0, 4.19, 17.42], [2.1, 6.29, 17.76], [4.19, 8.39, 19.5], [0.0, 6.29, 19.9], [2.1, 4.19, 19.9], [2.1, 6.29, 21.7], [0.0, 6.29, 23.51], [2.1, 4.19, 23.51], [0.0, 4.19, 23.9], [2.1, 6.29, 25.65], [4.19, 8.39, 25.98], [2.1, 6.29, 28.19], [0.0, 4.19, 28.53], [2.1, 6.29, 30.27], [2.1, 4.19, 30.67], [0.0, 6.29, 30.67], [-0.0, 4.2, 32.48], [-6.29, 8.36, 34.43], [0.01, 6.27, 34.33], [2.09, 6.3, 34.67], [-4.21, 12.55, 36.2], [2.24, 6.32, 36.74], [-2.1, 2.1, 6.65], [0.0, 8.38, 6.97], [-2.1, 2.1, 8.71], [2.1, 8.39, 9.11], [-0.0, 10.48, 9.11], [-0.0, 8.38, 10.92], [2.1, 8.39, 12.73], [0.0, 10.48, 12.73], [-2.1, 2.1, 13.13], [0.0, 8.39, 14.87], [-2.1, 2.1, 15.21], [0.0, 8.39, 17.42], [-2.1, 2.1, 17.76], [0.0, 4.19, 19.5], [0.0, 10.48, 19.9], [2.1, 8.39, 19.9], [-2.1, 2.1, 21.7], [0.0, 10.48, 23.51], [2.1, 8.39, 23.51], [0.0, 8.39, 23.9], [-2.1, 2.1, 25.65], [0.0, 4.19, 25.98], [-2.1, 2.1, 28.19], [0.0, 8.39, 28.53], [-2.1, 2.1, 30.27], [2.1, 8.39, 30.67], [0.0, 10.48, 30.67], [-0.0, 8.37, 32.48], [2.09, 8.4, 34.27], [-4.21, 2.11, 34.32], [-2.09, 2.12, 34.65], [0.11, 4.22, 36.44], [-2.11, 2.05, 36.7], [0.84, 8.01, 60.51], [-0.18, 0.34, 59.45], [-2.05, 10.71, 59.01], [2.96, 6.59, 58.59], [-0.93, 7.86, 57.76], [-2.3, 1.64, 57.26], [1.14, 6.77, 56.88], [-4.09, 11.84, 55.73], [-0.85, 9.44, 54.91], [-1.96, 2.29, 53.76], [1.76, 6.51, 53.41], [-0.97, 4.39, 52.83], [0.83, 9.41, 52.1], [0.11, 0.96, 51.52], [-1.19, 10.5, 51.16], [-2.3, 3.32, 50.02], [0.79, 7.84, 49.21], [-0.19, 0.32, 48.06], [-1.81, 10.78, 47.7], [3.0, 6.62, 47.12], [-0.9, 7.88, 46.4], [-2.27, 1.65, 45.82], [1.13, 6.79, 45.46], [-4.05, 11.88, 44.32], [-0.86, 9.41, 43.48], [-1.86, 1.94, 42.46], [1.6, 6.22, 42.35], [-0.94, 4.12, 41.67], [0.93, 9.01, 40.82], [-6.74, 5.12, 39.21], [-0.93, 10.2, 39.7], [-2.05, 2.8, 39.05], [-5.45, 5.91, 60.51], [-2.28, 6.63, 59.45], [0.04, 4.43, 59.01], [-3.33, 4.49, 58.59], [-7.22, 5.77, 57.76], [-4.4, 7.92, 57.26], [-5.15, 4.67, 56.88], [-2.0, 5.55, 55.73], [1.25, 3.15, 54.91], [-4.05, 8.58, 53.76], [-4.53, 4.41, 53.41], [-3.07, 10.68, 52.83], [-5.46, 7.31, 52.1], [-1.99, 7.25, 51.52], [0.91, 4.21, 51.16], [-4.4, 9.61, 50.02], [-5.5, 5.74, 49.21], [-2.29, 6.61, 48.06], [0.28, 4.49, 47.7], [-3.29, 4.53, 47.12], [-7.19, 5.79, 46.4], [-4.36, 7.94, 45.82], [-5.16, 4.69, 45.46], [-1.95, 5.59, 44.32], [-6.95, 6.78, 43.19], [-3.9, 8.72, 42.16], [-4.3, 4.25, 41.95], [-2.84, 10.77, 41.22], [-5.19, 7.53, 40.44], [-1.86, 6.94, 39.69], [0.8, 4.11, 39.91], [2.8, 6.52, 39.24]], "largest_force_eV_per_A": 0.027}, "notes_on_the_results": {"warnings": ["In r²SCAN's narrower gaps the two crystals' bands overlap, so charge that passes between them may make the offsets too small.", "The joined cell has rearranged, moving an atom of K in KAs by 1.8 Å, and another search could end elsewhere."]}, "run_times": ["structure search with the learned potential PET-MAD and D3 (229 atoms): 752 s on 16 vCPUs (AMD EPYC).", "r²SCAN+rVV10 potentials and edges of a bulk crystal in our DFT code, 2 runs (11 to 16 atoms): 12 to 16 s each on 16 vCPUs (AMD EPYC, Intel Xeon).", "HSE06 band edges of a bulk crystal in our DFT code, 2 runs (11 to 16 atoms): 8 to 13 s each on 16 vCPUs (AMD EPYC).", "r²SCAN+rVV10 relaxation of a slab in our DFT code, 3 runs (64 to 229 atoms): 79 to 1,400 s each on 16 vCPUs (Intel Xeon).", "r²SCAN+rVV10 single point of a slab in our DFT code, 3 runs (64 to 229 atoms): 42 to 338 s each on 16 vCPUs (Intel Xeon)."]}